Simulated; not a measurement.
{"formula": "SrAl2Te4", "space_group": "P4/nbm", "property": "Bader charges", "method": {"name": "r²SCAN+rVV10, with Bader's analysis of the density", "program": "our DFT code", "known_error": "In our tests on over 100 crystals, our DFT code's and VASP's mean charges of an element differed by 0.01 e in the median, and by about 0.3 e at most, in perchlorates, where our DFT code's match a calculation with all the electrons."}, "notes": ["A Bader charge is not an oxidation state: in a salt it's usually smaller, and in an alloy it also counts how the atoms share the space.", "Our own script averages the atoms' charges, and gives any maximum of the density on a bond between two like atoms of a non-metal or metalloid to those atoms.", "The values leave out spin–orbit coupling.", "The remaining notes are on the crystal's structure and ground state.", "The gap in r²SCAN+rVV10 is typically 20 to 30% too narrow, by our tests.", "With spin–orbit coupling a gap in r²SCAN+rVV10 is usually too narrow, so it needn't be nearer the real one than the gap without."], "values": {"mean_charges_e": {"Sr": 1.52, "Al": 2.0, "Te": -1.38}, "mean_basin_volumes_Å3": {"Sr": 21.4, "Al": 8.0, "Te": 47.5}}, "structure": {"origin_choice": 2, "cell": {"a": 8.291, "c": 6.71}, "sites": [["Sr", "2a", 0.25, 0.25, 0], ["Al", "2c", 0.75, 0.25, 0], ["Al", "2d", 0.75, 0.25, 0.5], ["Te", "8m", 0.077, 0.923, 0.2495]], "relaxed_in": "r²SCAN+rVV10", "starting_structure": "a guess, made by putting other elements into another crystal's structure, and relaxing or resizing it with learned potentials"}, "ground_state": {"method": "r²SCAN+rVV10", "program": "our DFT code", "energy_above_hull_meV_per_atom": 0, "magnetic_order": "none"}, "run_times": {"this_property": ["Our DFT code, r²SCAN+rVV10 single point with Bader charges (14 atoms, 96 k-points): 34 s on 4 vCPUs (AMD EPYC)."]}}